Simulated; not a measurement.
{"series": "Adsorption of TaCl5 on the hydroxylated (100) faces of Si and Ge", "what_changes": "the share of Ge", "about": "These values are gathered from the members' own records, and the series may have further members that aren't given here. A pair of members is compared in the methods that have both. The methods disagree on it if two put it in opposite orders, each by more than any stated margin, and it's otherwise too close to tell if one is within that margin. Signs are counted likewise. A percentage is null where the mean size is within the margin. Agreement between methods doesn't show that they're right.", "quantities": [{"quantity": "adsorption energy, in eV", "methods_and_checks": ["Plane-wave PAW DFT, with one adsorbate in a periodic slab's cell. A learned potential proposed the poses, r²SCAN+rVV10 relaxed the best, and the other functionals took its lowest structure, which they relaxed again on metals and left as it was elsewhere, so another form may be lower in them. Each value is for the lowest structure found in which the adsorbate stays whole, counted from the clean slab and the free adsorbate, and is negative for binding. A member that reacted in every start, or in effect in its lowest structure, is missing. Reactions weren't searched for and no barrier was calculated, so a member with no remark on a lower product may be only metastable too. Members can also differ in their cell, as each one's coverage shows, and unlike surfaces in their slab's thickness and in how fully they're ended."], "members": [{"member": "Si(100)-(2×1), with one OH and one H on each dimer, and every OH on the same side of the row", "note": "0.8 per nm²; Ta bonded to the surface's O at 2.16 Å, hydrogen-bonded; counted from a metastable form of the clean slab; its class is unchecked against measurements", "r²SCAN+rVV10": -1.49, "rev-vdW-DF2": -1.35, "RPBE-D3": -1.2, "HSE06-D3": -1.61, "ωB97M-V": -1.63}, {"member": "Si₀.₅Ge₀.₅(100), with OH on each dimer's Si and H on its Ge, on alternate sides of the row", "note": "0.8 per nm²; Ta bonded to the surface's O at 2.19 Å, hydrogen-bonded; its class is unchecked against measurements", "r²SCAN+rVV10": -1.37, "rev-vdW-DF2": -1.23, "RPBE-D3": -1.17, "HSE06-D3": -1.53, "ωB97M-V": -1.51}, {"member": "Ge(100)-(2×1), with one OH and one H on each dimer, and every OH on the same side of the row", "note": "0.8 per nm²; Ta bonded to the surface's O at 1.88 Å, hydrogen-bonded, with 1 O–H bond of the slab opened; its class is unchecked against measurements", "r²SCAN+rVV10": -1.96, "rev-vdW-DF2": -1.8, "RPBE-D3": -1.61, "HSE06-D3": -2.12, "ωB97M-V": -2.16}], "agreement": {"margin": 0.05, "all methods": {"on_each_member's_sign": {"agree": 3, "disagree": 0}, "on_each_pair's_order": {"agree": 2, "disagree": 0, "too_close_to_tell": 1}}, "rev-vdW-DF2 against r²SCAN+rVV10": {"on_each_member's_sign": {"agree": 3, "disagree": 0}, "on_each_pair's_order": {"agree": 3, "disagree": 0}, "mean_difference": 0.147, "mean_absolute_difference_as_percent_of_the_mean_size": 9.1, "mean_absolute_difference_in_changes_between_members_as_percent_of_their_mean_size": 3.4}, "RPBE-D3 against r²SCAN+rVV10": {"on_each_member's_sign": {"agree": 3, "disagree": 0}, "on_each_pair's_order": {"agree": 2, "disagree": 0, "too_close_to_tell": 1}, "mean_difference": 0.28, "mean_absolute_difference_as_percent_of_the_mean_size": 17.4, "mean_absolute_difference_in_changes_between_members_as_percent_of_their_mean_size": 25.4}, "HSE06-D3 against r²SCAN+rVV10": {"on_each_member's_sign": {"agree": 3, "disagree": 0}, "on_each_pair's_order": {"agree": 3, "disagree": 0}, "mean_difference": -0.147, "mean_absolute_difference_as_percent_of_the_mean_size": 9.1, "mean_absolute_difference_in_changes_between_members_as_percent_of_their_mean_size": 6.8}, "ωB97M-V against r²SCAN+rVV10": {"on_each_member's_sign": {"agree": 3, "disagree": 0}, "on_each_pair's_order": {"agree": 3, "disagree": 0}, "mean_difference": -0.16, "mean_absolute_difference_as_percent_of_the_mean_size": 10.0, "mean_absolute_difference_in_changes_between_members_as_percent_of_their_mean_size": 10.2}}}]}